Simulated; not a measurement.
{"formula": "LaPtGa2Ge", "space_group": "I4mm", "property": "plasma frequency and Fermi velocity", "method": {"name": "r²SCAN", "program": "The DFT code and BoltzTraP2 26.3.1", "known_error": "In our tests on 28 metals, its plasma frequencies missed the measured ones by 13% in the median and were mostly too high, most of all in the magnets Fe and FeSn, at 1.7 and 2.6 times the measured."}, "notes": ["BoltzTraP2 interpolated the bands from 180 irreducible k-points. The sums over the Fermi surface are at 300 K, without spin–orbit coupling. The plasma frequency is Drude's, unscreened. All electrons are taken to have one mean free path λ, which isn't calculated. Correlations that make electrons heavier are left out."], "structure": {"cell": {"a": 4.372, "c": 10.539}, "sites": [["La", "2a", 0, 0, 0], ["Pt", "2a", 0, 0, 0.3484], ["Ga", "4b", 0, 0.5, 0.238], ["Ge", "2a", 0, 0, 0.58]], "relaxed_in": "r²SCAN", "starting_structure": "a guess, made by putting other elements into another crystal's structure, and relaxing or resizing it with learned potentials"}, "values": {"plasma_frequency_eV": 4.11, "rms_fermi_velocity_1e5_m_per_s": 6.97, "resistivity_times_mean_free_path_1e-16_ohm_m2": 21.0, "lowest_plasma_frequency_eV": 4.08, "highest_plasma_frequency_eV": 4.17, "resistivity_times_mean_free_path_along_best_axis_1e-16_ohm_m2": 19.7, "resistivity_times_mean_free_path_along_worst_axis_1e-16_ohm_m2": 21.8}, "ground_state": {"method": "r²SCAN", "program": "dft", "energy_above_hull_meV_per_atom": 0, "magnetic_order": "none"}, "notes_on_the_results": {"notes": ["The plasma frequency is 4.08 eV in the ab plane and 4.17 along c, with a root mean square of 4.11. On their own k-mesh, these sums have 0.27 states per eV and atom at the Fermi level.", "The resistivity times λ is 21.8 × 10⁻¹⁶ Ω m² in the ab plane and 19.7 along c, with a harmonic mean of 21.0."]}, "run_times": {"this_property": ["r²SCAN single point with band energies, 3 runs (5 atoms, 512 k-points): from 19 s (bands at 89 k-points) to 27 s (bands at 320 k-points) on 4 vCPUs (AMD EPYC), summing to 72 s.", "BoltzTraP2, band interpolation and Boltzmann transport, 2 runs (5 atoms, 4 bands): 8 s (89 irreducible k-points) and 9 s (180 irreducible k-points) on 4 vCPUs (AMD EPYC).", "Together these used 5.9 vCPU-minutes."]}}